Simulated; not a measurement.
{"material": "P6₃/mmc CuAlO₂(10-10) on Pnnm RuP₂(101)", "family": "junctions of semiconductors and insulators", "design": {"substrate": "RuP2", "film": "CuAlO2 P6_3/mmc", "fit": 1}, "method": "One abrupt interface between two stoichiometric slabs in vacuum, at 0 K, with the film strained to the substrate. Indices are on the axes of each space group's standard setting. Each crystal was relaxed beforehand in r²SCAN+rVV10 in VASP. The learned potential PET-MAD ranked its faces and endings, and with D3 chose the arrangement, and but for magnetic metals and some other magnets set the film's thinning and inner displacements and each slab's far face, which DFT holds as they are. r²SCAN+rVV10 in our DFT code (PAW, 480 eV, dipole correction) relaxed up to 6 Å on each side of the interface, and the same atoms of each slab alone, for up to three pairs of endings. The values are those of the pair with the highest work of separation less the cost of its two cuts, which is the potential's less what the bare slabs gain in DFT. Band edges are those of the unstrained bulk crystals in HSE06, plus any spin–orbit shift from r²SCAN in VASP, lined up by the atoms' potentials in each slab's middle, and followed to the interface along any field there.", "check_against_measurements": {"summary": "The valence offsets were compared with published measurements on 103 pairs, whatever face was measured, and the conduction offsets on 40, many of them derived from measured gaps. They were 0.91 and 0.93 eV off (root mean square). Half of the valence offsets were within 0.38 eV, but 19 missed by over 1 eV, and the worst by 3.9 eV. Sorted afterwards, those with a face that is said to be made neutral by a partly filled plane, or with a warning of a field, did no better than predicting no change, and those with a gap of over 6 eV were about 1.2 eV off. The work and the dipole are unchecked. About a fifth of the library was added after this comparison: most of its magnets, ordered alloys and semimetals, every crystal of over 24 atoms, and those with Pr, Nd or a noble gas.", "properties": {"valence offset": {"bar": "missed, with a mean error in a change of 0.92 eV, against a bar of 0.35 and 1.76 for predicting no change", "least_change_taken_as_resolved": "0.95 eV"}, "conduction offset": {"bar": "missed, with a mean error in a change of 0.70 eV, against a bar of 0.35 and 1.42 for predicting no change", "least_change_taken_as_resolved": "0.95 eV"}}}, "warnings": ["Nothing tests how far the two crystals would react in time, or whether this interface could be grown. Other faces, endings or oxygen contents can give very different values."], "caution": "Some of these results are doubtful; see the notes after them.", "substrate": {"formula": "RuP2", "space_group": "Pnnm", "lattice_lengths_A": [5.105, 5.891, 2.889], "face": "(101)", "cells_in_the_ending": 1, "outer_planes_before_relaxing": "P₂, Ru₂ at 0.4 Å, P₂ at 0.8 Å, P₂ at 2.5 Å", "on_the_relaxed_bare_face": "each element's outermost atom lies at a depth of 0.0 Å for P and 0.4 Å for Ru", "hse06_gap_eV": 1.05, "r2scan_rvv10_gap_without_spin_orbit_coupling_eV": 0.61, "spin_orbit_coupling_included": true, "bare_ionisation_energy_eV": 5.53, "bare_electron_affinity_eV": 4.48}, "film": {"formula": "CuAlO2", "space_group": "P6_3/mmc", "lattice_lengths_A": [2.834, 2.834, 11.297], "face": "(10-10)", "cells_in_the_ending": 1, "outer_planes_before_relaxing": "CuO₂, Al₂ at 0.8 Å, CuO₂ at 1.6 Å, CuO₂ at 2.5 Å", "on_the_relaxed_bare_face": "each element's outermost atom lies at a depth of 0.0 Å for O, 0.0 Å for Cu and 0.8 Å for Al", "note": "The lattice lengths are the unstrained crystal's, and the bare levels the strained film's.", "hse06_gap_eV": 3.5, "r2scan_rvv10_gap_without_spin_orbit_coupling_eV": 2.26, "spin_orbit_coupling_included": true, "bare_ionisation_energy_eV": 5.87, "bare_electron_affinity_eV": 2.37}, "fit": "2 cells of CuAlO₂(10-10) on 2 of RuP₂(101), with [1-210] along [010], in 69.1 Å² and 236 atoms; the film is strained by +4.0% and +3.8% in the plane and −1.9% along its normal", "values": {"valence_offset_eV": -1.4, "conduction_offset_eV": 1.05, "work_of_separation_J_per_m2": 1.01, "shortest_distance_across_A": 1.7, "interface_dipole_eV": -1.06, "alignment": "straddling (type I), with the lower conduction edge in RuP₂ and the higher valence edge in RuP₂"}, "standard_errors": {}, "definitions": {"valence_offset_eV": "The film's valence edge less the substrate's.", "conduction_offset_eV": "The film's conduction edge less the substrate's.", "work_of_separation_J_per_m2": "The energy to part the interface into two relaxed slabs, with the film still strained.", "shortest_distance_across_A": "The shortest distance between an atom of the substrate and one of the film.", "interface_dipole_eV": "How far joining raises the film's levels against the substrate's, from where a common vacuum level puts them."}, "search": ["the learned potential PET-MAD, with D3's dispersion, relaxed 32 placings, and has a work of separation of 1.05 J/m² for this one", "RuP₂ ends, before relaxing and in one cell of its face, in P₂, Ru₂ at 0.4 Å, P₂ at 0.8 Å, P₂ at 2.5 Å", "CuAlO₂ ends, before relaxing and in one cell of its face, in CuO₂, Al₂ at 0.8 Å, CuO₂ at 1.6 Å, CuO₂ at 2.5 Å"], "other_endings": [], "bonding": "shortest distance across 1.70 Å (O–P, the film's atom first); contacts within 1.17 times their covalent radii and 0.7 Å of both atoms' shortest: O–P 2.9 per nm² at 1.70–1.73 Å, O–Ru 2.9 per nm² at 2.22–2.27 Å, Cu–P 4.3 per nm² at 2.34–2.67 Å, Cu–Ru 2.9 per nm² at 2.52–2.71 Å", "structure": {"cell_A": [[0.0, 5.891, 0.0], [-11.731, 0.0, 0.0], [0.0, 0.0, 56.0]], "symbols": "P P Ru Ru P P P P Ru Ru P P P P Ru Ru P P P P Ru Ru P P P P Ru Ru P P P P Ru Ru P P P P Ru Ru P P P P Ru Ru P P P P Ru Ru P P P P Ru Ru P P P P Ru Ru P P P P Ru Ru P P P P Ru Ru P P P P Ru Ru P P P P Ru Ru P P P P Ru Ru P P P P Ru Ru P P P P Ru Ru P P Cu O O Al Al Cu O O Cu O O Al Al Cu O O Cu O O Al Al Cu O O Cu O O Al Al Cu O O Cu O O Al Al Cu O O Cu O O Al Al Cu O O Cu O O Al Al Cu O O Cu O O Al Al Cu O O Cu O O Al Al Cu O O Cu O O Al Al Cu O O Cu O O Al Al Cu O O Cu O O Al Al Cu O O Cu O O Al Al Cu O O Cu O O Al Al Cu O O Cu O O Al Al Cu O O Cu O O Al Al Cu O O", "substrate_atoms": 108, "positions_from_the_learned_potential_A": [[-1.04, 3.72, 7.47], [-3.98, 5.12, 7.46], [-0.27, 5.83, 7.87], [-3.2, 3.01, 7.87], [-5.4, 2.19, 7.98], [-2.46, 0.76, 7.98], [-2.48, 3.68, 9.87], [-5.41, 5.16, 9.87], [-1.76, 0.01, 10.3], [-4.69, 2.94, 10.3], [-1.02, 2.2, 10.67], [-3.95, 0.75, 10.67], [-3.91, 3.69, 12.37], [-0.98, 5.15, 12.37], [-3.19, 0.0, 12.78], [-0.26, 2.95, 12.78], [-2.47, 2.2, 13.18], [-5.41, 0.74, 13.18], [-5.34, 3.69, 14.88], [-2.4, 5.15, 14.88], [-4.62, 0.0, 15.29], [-1.68, 2.95, 15.29], [-3.9, 2.2, 15.7], [-0.96, 0.74, 15.7], [-0.89, 3.69, 17.4], [-3.83, 5.15, 17.4], [-0.17, 0.0, 17.8], [-3.11, 2.95, 17.8], [-5.32, 2.2, 18.21], [-2.39, 0.74, 18.21], [-2.32, 3.69, 19.91], [-5.25, 5.15, 19.91], [-1.6, 0.0, 20.32], [-4.53, 2.95, 20.32], [-0.88, 2.2, 20.73], [-3.81, 0.74, 20.73], [-3.74, 3.69, 22.42], [-0.81, 5.15, 22.42], [-3.02, 0.0, 22.83], [-0.09, 2.95, 22.83], [-2.3, 2.2, 23.24], [-5.23, 0.74, 23.24], [-5.18, 3.68, 24.95], [-2.24, 5.14, 24.92], [-4.43, 5.88, 25.34], [-1.52, 2.93, 25.32], [-3.74, 2.21, 25.81], [-0.79, 0.72, 25.72], [-0.76, 3.69, 27.46], [-3.75, 5.14, 27.53], [-5.93, 0.07, 27.75], [-2.94, 2.93, 27.81], [-5.16, 2.19, 28.21], [-2.21, 0.72, 28.21], [-6.91, 3.72, 7.47], [-9.84, 5.12, 7.46], [-6.13, 5.83, 7.87], [-9.07, 3.01, 7.87], [-11.26, 2.19, 7.98], [-8.33, 0.76, 7.98], [-8.34, 3.68, 9.87], [-11.27, 5.16, 9.87], [-7.62, 0.01, 10.3], [-10.56, 2.94, 10.3], [-6.89, 2.2, 10.67], [-9.82, 0.75, 10.67], [-9.78, 3.69, 12.37], [-6.85, 5.15, 12.37], [-9.06, 0.0, 12.78], [-6.13, 2.95, 12.78], [-8.34, 2.2, 13.18], [-11.27, 0.74, 13.18], [-11.2, 3.69, 14.88], [-8.27, 5.15, 14.88], [-10.48, 0.0, 15.29], [-7.55, 2.95, 15.29], [-9.76, 2.2, 15.7], [-6.83, 0.74, 15.7], [-6.76, 3.69, 17.4], [-9.69, 5.15, 17.4], [-6.04, 0.0, 17.8], [-8.97, 2.95, 17.8], [-11.18, 2.2, 18.21], [-8.25, 0.74, 18.21], [-8.18, 3.69, 19.91], [-11.12, 5.15, 19.91], [-7.46, 0.0, 20.32], [-10.39, 2.95, 20.32], [-6.74, 2.2, 20.73], [-9.67, 0.74, 20.73], [-9.61, 3.69, 22.42], [-6.67, 5.15, 22.42], [-8.89, 0.0, 22.83], [-5.95, 2.95, 22.83], [-8.16, 2.2, 23.24], [-11.1, 0.74, 23.24], [-11.03, 3.68, 24.92], [-8.1, 5.14, 24.94], [-10.3, 5.89, 25.31], [-7.38, 2.94, 25.33], [-9.58, 2.21, 25.79], [-6.65, 0.73, 25.75], [-6.65, 3.71, 27.59], [-9.59, 5.12, 27.44], [-0.03, 5.88, 27.71], [-8.83, 2.93, 27.8], [-11.06, 2.19, 28.35], [-8.17, 0.73, 28.23], [-5.59, 1.97, 48.53], [-7.47, 1.97, 48.54], [-3.71, 1.97, 48.54], [-8.26, 3.44, 47.78], [-2.92, 3.45, 47.78], [-11.45, 4.91, 46.97], [-9.49, 4.92, 47.1], [-1.69, 4.91, 47.1], [-5.59, 3.44, 46.1], [-7.52, 3.44, 46.11], [-3.66, 3.44, 46.11], [-8.55, 1.97, 45.38], [-2.63, 1.97, 45.38], [-11.46, 3.44, 44.6], [-9.54, 3.45, 44.59], [-1.64, 3.44, 44.59], [-5.59, 1.97, 43.77], [-7.54, 1.97, 43.77], [-3.64, 1.97, 43.77], [-8.52, 3.44, 42.97], [-2.66, 3.44, 42.97], [-11.46, 4.92, 42.16], [-9.52, 4.93, 42.16], [-1.66, 4.91, 42.16], [-5.59, 3.44, 41.37], [-7.53, 3.44, 41.36], [-3.66, 3.46, 41.36], [-8.52, 1.97, 40.56], [-2.66, 1.97, 40.56], [-11.46, 3.44, 39.75], [-9.52, 3.46, 39.76], [-1.66, 3.43, 39.76], [-5.59, 1.97, 38.96], [-7.53, 1.96, 38.96], [-3.66, 1.98, 38.96], [-8.52, 3.44, 38.15], [-2.66, 3.44, 38.15], [-11.46, 4.92, 37.35], [-9.52, 4.93, 37.35], [-1.66, 4.91, 37.35], [-5.59, 3.44, 36.55], [-7.53, 3.44, 36.55], [-3.66, 3.46, 36.55], [-8.52, 1.97, 35.74], [-2.66, 1.97, 35.75], [-11.45, 3.44, 34.94], [-9.54, 3.45, 34.91], [-1.64, 3.45, 34.92], [-5.59, 1.97, 34.18], [-7.55, 1.97, 34.14], [-3.62, 1.97, 34.13], [-8.52, 3.44, 33.35], [-2.64, 3.45, 33.35], [-11.44, 4.97, 32.2], [-9.47, 4.91, 32.39], [-1.67, 4.92, 32.42], [-5.56, 3.43, 31.94], [-7.4, 3.44, 31.84], [-3.72, 3.45, 31.79], [-8.33, 2.0, 30.96], [-2.77, 2.02, 30.93], [-0.02, 4.05, 29.73], [-8.76, 3.4, 29.9], [-2.21, 3.45, 29.93], [-5.59, 4.92, 48.53], [-7.47, 4.92, 48.54], [-3.71, 4.92, 48.54], [-8.26, 0.5, 47.78], [-2.92, 0.5, 47.78], [-11.45, 1.97, 46.97], [-9.49, 1.97, 47.1], [-1.69, 1.97, 47.1], [-5.59, 0.5, 46.1], [-7.52, 0.5, 46.11], [-3.66, 0.5, 46.11], [-8.55, 4.92, 45.38], [-2.63, 4.92, 45.38], [-11.46, 0.5, 44.6], [-9.54, 0.5, 44.59], [-1.64, 0.5, 44.59], [-5.59, 4.92, 43.77], [-7.54, 4.92, 43.77], [-3.64, 4.92, 43.77], [-8.52, 0.5, 42.97], [-2.66, 0.5, 42.97], [-11.46, 1.97, 42.16], [-9.52, 1.98, 42.16], [-1.66, 1.96, 42.16], [-5.59, 0.5, 41.37], [-7.53, 0.49, 41.36], [-3.66, 0.51, 41.36], [-8.52, 4.92, 40.56], [-2.66, 4.92, 40.56], [-11.46, 0.5, 39.75], [-9.52, 0.51, 39.76], [-1.66, 0.49, 39.76], [-5.59, 4.92, 38.96], [-7.53, 4.91, 38.96], [-3.66, 4.93, 38.96], [-8.52, 0.5, 38.15], [-2.66, 0.5, 38.15], [-11.46, 1.97, 37.35], [-9.52, 1.98, 37.35], [-1.66, 1.96, 37.35], [-5.59, 0.5, 36.55], [-7.53, 0.49, 36.55], [-3.66, 0.51, 36.55], [-8.52, 4.92, 35.74], [-2.66, 4.92, 35.75], [-11.45, 0.5, 34.93], [-9.53, 0.5, 34.9], [-1.64, 0.5, 34.91], [-5.58, 4.92, 34.18], [-7.55, 4.91, 34.15], [-3.62, 4.92, 34.13], [-8.51, 0.49, 33.34], [-2.65, 0.5, 33.34], [-11.44, 1.94, 32.35], [-9.49, 1.95, 32.41], [-1.66, 1.97, 32.42], [-5.56, 0.5, 31.88], [-7.41, 0.49, 31.81], [-3.71, 0.5, 31.78], [-8.35, 4.85, 30.9], [-2.75, 4.89, 30.92], [-11.36, 0.65, 30.13], [-8.67, 0.5, 29.86], [-2.37, 0.53, 29.88]], "relaxed_positions_A": [[-1.04, 3.72, 7.47], [-3.98, 5.12, 7.46], [-0.27, 5.83, 7.87], [-3.2, 3.01, 7.87], [-5.4, 2.19, 7.98], [-2.46, 0.76, 7.98], [-2.48, 3.68, 9.87], [-5.41, 5.16, 9.87], [-1.76, 0.01, 10.3], [-4.69, 2.94, 10.3], [-1.02, 2.2, 10.67], [-3.95, 0.75, 10.67], [-3.91, 3.69, 12.37], [-0.98, 5.15, 12.37], [-3.19, 0.0, 12.78], [-0.26, 2.95, 12.78], [-2.47, 2.2, 13.18], [-5.41, 0.74, 13.18], [-5.34, 3.69, 14.88], [-2.4, 5.15, 14.88], [-4.62, 0.0, 15.29], [-1.68, 2.95, 15.29], [-3.9, 2.2, 15.7], [-0.96, 0.74, 15.7], [-0.89, 3.69, 17.4], [-3.83, 5.15, 17.4], [-0.17, 0.0, 17.8], [-3.11, 2.95, 17.8], [-5.32, 2.2, 18.21], [-2.39, 0.74, 18.21], [-2.32, 3.69, 19.91], [-5.25, 5.15, 19.91], [-1.6, 0.0, 20.32], [-4.53, 2.95, 20.32], [-0.88, 2.2, 20.73], [-3.81, 0.74, 20.73], [-3.74, 3.69, 22.42], [-0.81, 5.15, 22.42], [-3.02, 0.0, 22.83], [-0.09, 2.95, 22.83], [-2.3, 2.2, 23.24], [-5.23, 0.74, 23.24], [-5.17, 3.68, 24.95], [-2.24, 5.13, 24.92], [-4.43, 5.87, 25.36], [-1.53, 2.94, 25.34], [-3.73, 2.19, 25.79], [-0.8, 0.73, 25.72], [-0.78, 3.68, 27.47], [-3.76, 5.15, 27.52], [-5.96, 0.08, 27.81], [-2.97, 2.94, 27.87], [-5.17, 2.18, 28.17], [-2.23, 0.72, 28.24], [-6.91, 3.72, 7.47], [-9.84, 5.12, 7.46], [-6.13, 5.83, 7.87], [-9.07, 3.01, 7.87], [-11.26, 2.19, 7.98], [-8.33, 0.76, 7.98], [-8.34, 3.68, 9.87], [-11.27, 5.16, 9.87], [-7.62, 0.01, 10.3], [-10.56, 2.94, 10.3], [-6.89, 2.2, 10.67], [-9.82, 0.75, 10.67], [-9.78, 3.69, 12.37], [-6.85, 5.15, 12.37], [-9.06, 0.0, 12.78], [-6.13, 2.95, 12.78], [-8.34, 2.2, 13.18], [-11.27, 0.74, 13.18], [-11.2, 3.69, 14.88], [-8.27, 5.15, 14.88], [-10.48, 0.0, 15.29], [-7.55, 2.95, 15.29], [-9.76, 2.2, 15.7], [-6.83, 0.74, 15.7], [-6.76, 3.69, 17.4], [-9.69, 5.15, 17.4], [-6.04, 0.0, 17.8], [-8.97, 2.95, 17.8], [-11.18, 2.2, 18.21], [-8.25, 0.74, 18.21], [-8.18, 3.69, 19.91], [-11.12, 5.15, 19.91], [-7.46, 0.0, 20.32], [-10.39, 2.95, 20.32], [-6.74, 2.2, 20.73], [-9.67, 0.74, 20.73], [-9.61, 3.69, 22.42], [-6.67, 5.15, 22.42], [-8.89, 0.0, 22.83], [-5.95, 2.95, 22.83], [-8.16, 2.2, 23.24], [-11.1, 0.74, 23.24], [-11.03, 3.68, 24.92], [-8.1, 5.13, 24.94], [-10.31, 5.88, 25.32], [-7.37, 2.95, 25.35], [-9.6, 2.2, 25.77], [-6.66, 0.74, 25.76], [-6.68, 3.71, 27.54], [-9.62, 5.12, 27.45], [-0.07, 5.86, 27.74], [-8.88, 2.94, 27.79], [-11.09, 2.18, 28.33], [-8.2, 0.75, 28.25], [-5.54, 1.98, 48.55], [-7.42, 1.98, 48.56], [-3.66, 1.98, 48.57], [-8.21, 3.45, 47.81], [-2.87, 3.45, 47.81], [-11.4, 4.92, 47.0], [-9.44, 4.92, 47.13], [-1.63, 4.92, 47.13], [-5.54, 3.45, 46.13], [-7.47, 3.45, 46.13], [-3.61, 3.45, 46.14], [-8.5, 1.98, 45.41], [-2.58, 1.98, 45.41], [-11.41, 3.45, 44.62], [-9.49, 3.45, 44.62], [-1.59, 3.45, 44.62], [-5.54, 1.98, 43.8], [-7.49, 1.97, 43.79], [-3.59, 1.98, 43.8], [-8.47, 3.45, 42.99], [-2.61, 3.45, 43.0], [-11.41, 4.92, 42.19], [-9.47, 4.93, 42.19], [-1.61, 4.91, 42.19], [-5.54, 3.45, 41.4], [-7.48, 3.44, 41.39], [-3.61, 3.46, 41.39], [-8.47, 1.98, 40.59], [-2.61, 1.98, 40.59], [-11.41, 3.45, 39.78], [-9.47, 3.46, 39.78], [-1.61, 3.44, 39.78], [-5.54, 1.98, 38.99], [-7.48, 1.97, 38.98], [-3.61, 1.99, 38.98], [-8.47, 3.45, 38.18], [-2.61, 3.45, 38.18], [-11.41, 4.92, 37.37], [-9.47, 4.93, 37.38], [-1.61, 4.91, 37.38], [-5.54, 3.45, 36.58], [-7.48, 3.44, 36.58], [-3.61, 3.46, 36.58], [-8.47, 1.98, 35.77], [-2.61, 1.98, 35.77], [-11.41, 3.44, 34.96], [-9.49, 3.45, 34.95], [-1.6, 3.45, 34.95], [-5.54, 1.97, 34.21], [-7.5, 1.98, 34.18], [-3.59, 1.97, 34.19], [-8.48, 3.46, 33.38], [-2.61, 3.45, 33.37], [-11.4, 5.01, 32.11], [-9.41, 4.93, 32.48], [-1.67, 4.91, 32.45], [-5.54, 3.44, 31.97], [-7.37, 3.45, 31.84], [-3.72, 3.44, 31.87], [-8.36, 2.04, 30.98], [-2.78, 2.0, 30.96], [0.65, 4.11, 29.68], [-8.89, 3.47, 30.0], [-2.32, 3.41, 29.94], [-5.54, 4.92, 48.55], [-7.42, 4.92, 48.56], [-3.66, 4.92, 48.57], [-8.21, 0.5, 47.81], [-2.87, 0.51, 47.81], [-11.4, 1.97, 47.0], [-9.44, 1.98, 47.13], [-1.63, 1.97, 47.13], [-5.54, 0.5, 46.13], [-7.47, 0.5, 46.13], [-3.61, 0.5, 46.14], [-8.5, 4.92, 45.41], [-2.58, 4.92, 45.41], [-11.41, 0.5, 44.62], [-9.49, 0.5, 44.62], [-1.59, 0.5, 44.62], [-5.54, 4.92, 43.8], [-7.49, 4.92, 43.79], [-3.59, 4.92, 43.8], [-8.47, 0.5, 42.99], [-2.61, 0.5, 43.0], [-11.41, 1.98, 42.19], [-9.47, 1.99, 42.19], [-1.61, 1.97, 42.19], [-5.54, 0.5, 41.4], [-7.48, 0.49, 41.39], [-3.61, 0.51, 41.39], [-8.47, 4.92, 40.59], [-2.61, 4.92, 40.59], [-11.41, 0.5, 39.78], [-9.47, 0.51, 39.78], [-1.61, 0.49, 39.78], [-5.54, 4.92, 38.99], [-7.48, 4.91, 38.98], [-3.61, 4.93, 38.98], [-8.47, 0.5, 38.18], [-2.61, 0.5, 38.18], [-11.41, 1.98, 37.37], [-9.47, 1.99, 37.38], [-1.61, 1.97, 37.38], [-5.54, 0.5, 36.58], [-7.48, 0.49, 36.58], [-3.61, 0.51, 36.58], [-8.47, 4.92, 35.77], [-2.61, 4.92, 35.77], [-11.41, 0.51, 34.95], [-9.48, 0.5, 34.95], [-1.6, 0.5, 34.95], [-5.54, 4.92, 34.22], [-7.49, 4.92, 34.19], [-3.59, 4.92, 34.19], [-8.47, 0.5, 33.37], [-2.61, 0.49, 33.35], [-11.42, 1.94, 32.36], [-9.45, 1.97, 32.47], [-1.65, 1.97, 32.46], [-5.54, 0.51, 31.93], [-7.39, 0.52, 31.85], [-3.7, 0.5, 31.83], [-8.34, 4.91, 30.96], [-2.72, 4.86, 30.93], [-11.32, 0.68, 30.12], [-8.65, 0.54, 29.9], [-2.39, 0.5, 29.92]], "largest_force_eV_per_A": 0.057}, "notes_on_the_results": {"warnings": ["Alone, the slab of RuP₂ carries a field, by which its bare levels were moved 0.13 eV.", "Alone, the slab of RuP₂ has states deep in its gap, as a face that isn't fully reconstructed does. Its bare levels, the dipole and the work may therefore be far from a real surface's, and so may the line-up where the crystals hardly bond.", "The joined cell has next to no gap in r²SCAN, so the offsets depend on how the states there are filled.", "The crystals have begun to react or mix, and the values include that. These atoms have lost at least half of their shortest bonds to their own crystal, and are bonded to the other: 2 Cu of CuAlO₂ (from O to P)."]}, "run_times": ["structure search with the learned potential PET-MAD and D3 (236 atoms): 403 s on 16 vCPUs (AMD EPYC).", "r²SCAN+rVV10 potentials and edges of a bulk crystal in our DFT code, 2 runs (6 to 8 atoms): 6 s each on 16 vCPUs (AMD EPYC, Intel Xeon).", "HSE06 band edges of a bulk crystal in our DFT code, 2 runs (6 to 8 atoms): 5 to 10 s each on 16 vCPUs (AMD EPYC, Intel Xeon).", "r²SCAN+rVV10 relaxation of a slab in our DFT code, 3 runs (108 to 236 atoms): 188 to 2,517 s each on 16 vCPUs (Intel Xeon).", "r²SCAN+rVV10 single point of a slab in our DFT code, 3 runs (108 to 236 atoms): 60 to 612 s each on 16 vCPUs (Intel Xeon)."]}